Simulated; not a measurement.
{"reaction": "Zn(C2H5)2 + CH3OH → Zn(C2H5)(CH3O) + C2H6", "what": "Protolysis in the gas: the CH3O of CH3OH takes the place of C2H5 on Zn, and that leaves with its H.", "about": "One reaction of two uncharged molecules in the gas. The first is a precursor for atomic layer or chemical vapour deposition, a fragment of one or the product of its earlier exchanges, and the other a co-reactant, etchant, by-product or radical that it may meet. Such reactions run where doses overlap, and are only analogues of those on a surface. The reaction was listed by rule, so the same pair may react faster in another way, and its molecules may never have been made. Each is taken as a monomer, though some, such as BH3 and many of Al's, dimerise. Formulas show which atoms are joined, and no multiple bonds.", "method": {"program": "PySCF 2.15.1, in Gaussian basis sets with density fitting. Elements beyond Kr have scalar-relativistic core potentials, and lighter ones no relativity.", "search": "The learned potential OrbMol-v2 searched each molecule's shapes, conformers and spins. It sought the path from random guesses with the bonds half made, and by drawing the free molecules together, and followed each saddle down on both sides. Isomers of one complex are taken to interconvert freely.", "structures": "The lowest few forms of each molecule and the lowest path's saddles were relaxed in ωB97X-D3(BJ), in def2-TZVP with def2-SVP on C and H. So were that path's intermediates, and the reactants' complex and the deepest one where the potential binds them by over 34 kJ/mol, in one whole spin. That functional also gave the harmonic vibrations (by finite differences), the dipoles, the Mayer bond orders and the Hirshfeld charges, whose free atoms are spherical, spin-restricted Hartree–Fock ones.", "energies": "Single points on those structures in def2-TZVPD, with no counterpoise correction. ωB97M-V is the main method, and each molecule has the spin that is lowest in it. Open shells are unrestricted, and so is a singlet saddle, pair's complex or molecule with a partly filled d shell, where ωB97X-D3(BJ) finds that lower. Those states were tested for stability only in that functional, from which the others start. The d⁰ molecules of Cr, Ru and Os were tested too, unless a doubt says otherwise, but are taken as open shells only where all four functionals prefer that by 8 kJ/mol or more, since exact exchange favours it. Other singlet molecules are restricted and untested. r²SCAN has no exact exchange, and usually puts barriers too low. Spin–orbit coupling is left out, but for the levels of free O, OH and halogen atoms, which are from separate first-order PBE0 runs in our DFT code.", "CCSD(T)": "On restricted Hartree–Fock orbitals with a frozen core, in def2-TZVPP, plus MP2's change on going to def2-QZVPP. It isn't extrapolated to a complete basis. Transition metals' outer s and p shells, and the d shells of Ga to Br and In to I, are correlated in these valence bases with no counterpoise correction, which overbinds their saddles and complexes (by up to 26 kJ/mol, or 39%, in a few tests in MP2).", "thermal_terms": "Ideal gases at 1 bar, of rigid rotors with unscaled harmonic vibrations, each in one conformer. The entropy of modes under about 100 cm⁻¹ is damped by Grimme's formula. All the methods share these terms.", "rates": "Transition-state theory from the free reactants over each saddle, with Eckart's tunnelling. That is in series with their meeting, as hard spheres 5 Å across, and with the products' parting, by detailed balance with such a meeting (or for a single product, with its falling apart at kT/h). They're forward rates, in the limit of high pressure, with any complex in a steady state. An error of 10 kJ/mol changes one eightfold at 300 °C. The shared entropies' error can be tenfold too, and isn't in the spread."}, "known_errors": ["Against measurements on small molecules, ωB97M-V missed three of our five marks. Its reaction enthalpies are off by 7 kJ/mol on average (8%) in 27 cases with no transition metal, which passed, and by 20 (24%) in 14 with one, which missed. Its 16 rates of abstraction are off threefold on average, which passed. Its 12 other rates are off twentyfold, and their changes between like cases by 106%, which missed. The worst are its only two of transition metals: Ti(NMe2)4 with NH3 is ten million times too slow, for no known reason, and Fe(CO)4 with H2, which changes spin, 20,000 times too fast. Its 20 activation energies are off by 7 kJ/mol (42%), which missed. In that order CCSD(T), which lacks that Ti case, is off by 6%, 16%, elevenfold, eightfold and 21%. Four more cases have no calculated rate. Nearly all the rates are of silanes and germanes, and none is of Mo, W, Ru, Rh or Ir, nor of an exchange between centres, a silylation, an addition to an oxo or a transfer of O.", "In 47 random cases with a rate, most of them small, a separate search from other random starts gave one over ten times higher in 1 (2%), by 300,000 times, and over ten times lower in 2.", "DFT refines only the potential's lowest saddle for a stage, unless that fails. "], "molecules": {"Zn(C2H5)2": {"spin": "singlet", "reacting_bonds": ["Zn–C 1.96 Å, order 0.97"], "charges_e": ["Zn +0.48"], "dipole_D": 0.13, "symmetry_number": 2}, "CH3OH": {"spin": "singlet", "reacting_bonds": ["H–O 0.96 Å, order 0.98"], "dipole_D": 1.78, "symmetry_number": 1}, "Zn(C2H5)(CH3O)": {"spin": "singlet", "reacting_bonds": ["Zn–O 1.78 Å, order 0.90"], "charges_e": ["Zn +0.55"], "dipole_D": 1.65, "symmetry_number": 1}, "C2H6": {"spin": "singlet", "reacting_bonds": ["H–C 1.10 Å, order 0.98"], "dipole_D": 0.0, "symmetry_number": 6}}, "reaction_enthalpy_at_298_K_kJ_mol": {"ωB97M-V": -70.7, "PW6B95-D3(BJ)": -74.0, "PBE0-D3(BJ)": -68.5, "r²SCAN-D4": -77.4, "CCSD(T)": -68.9, "range": "8.9 kJ/mol, 12% of their mean size", "signs": "agree"}, "of_which_zero_point_kJ_mol": 1.3, "reaction_entropy_at_298_K_J_mol_K": -3.3, "ωB97M-V_reaction_free_energy_at_1_bar_kJ_mol": {"100 °C": -69.3, "200 °C": -68.5, "300 °C": -67.6, "400 °C": -66.5}, "paths": [{"whole_spin": "singlet", "tries": 176, "path": "The lowest found. A lower one may exist.", "stages": [{"saddle_between": "the reactants' complex and the products' complex, by descents on the potential, whose saddle is like this one", "imaginary_mode_cm-1": "1366i", "enthalpy_over_the_free_reactants_at_298_K_kJ_mol": {"ωB97M-V": 61.7, "PW6B95-D3(BJ)": 62.5, "PBE0-D3(BJ)": 53.1, "r²SCAN-D4": 43.8, "CCSD(T)": 57.4, "range": "18.7 kJ/mol, 34% of their mean size", "signs": "agree"}, "of_which_zero_point_kJ_mol": -8.2, "entropy_at_298_K_J_mol_K": -152.5, "parting": ["Zn–C 2.20 Å, order 0.53", "H–O 1.22 Å, order 0.42"], "forming": ["Zn–O 2.02 Å, order 0.41", "H–C 1.44 Å, order 0.43"], "other_bonds_between_the_two": ["Zn–H 1.84 Å, order 0.12"], "charge_on_the_first_reactants_atoms_e": 0.14, "structure_Å": "Zn 0.00 0.00 0.00; C -0.95 -1.31 1.10; H -1.95 -0.91 1.33; H -0.43 -1.38 2.07; C -1.06 -2.70 0.46; H -1.61 -2.67 -0.50; H -0.07 -3.13 0.24; H -1.59 -3.42 1.11; C 1.25 0.02 -1.81; H 1.70 -0.92 -1.44; H 2.13 0.60 -2.15; C 0.32 -0.27 -3.01; H -0.52 -0.92 -2.73; H 0.84 -0.76 -3.84; H -0.12 0.67 -3.40; C 1.22 2.75 0.55; H 0.74 2.93 1.54; H 2.20 2.26 0.74; H 1.41 3.73 0.09; O 0.38 1.96 -0.27; H 0.91 1.20 -1.06"}], "lowest_complexes_found": [{"what": "the reactants' complex", "enthalpy_over_the_free_reactants_at_298_K_kJ_mol": {"ωB97M-V": -30.9, "PW6B95-D3(BJ)": -26.8, "PBE0-D3(BJ)": -27.1, "r²SCAN-D4": -31.2, "range": "4.4 kJ/mol, 15% of their mean size", "signs": "agree"}, "entropy_at_298_K_J_mol_K": -149.0, "parting": ["Zn–C 1.98 Å, order 0.95", "H–O 0.96 Å, order 0.95"], "forming": ["Zn–O 2.35 Å, order 0.14", "H–C 3.10 Å, order 0.00"], "charge_on_the_first_reactants_atoms_e": -0.12}]}], "rates": {"°C": [100, 200, 300, 400], "log10_rate_constant_cm3_per_molecule_and_s": {"ωB97M-V": [-22.5, -20.8, -19.7, -18.8], "PW6B95-D3(BJ)": [-22.6, -20.9, -19.7, -18.9], "PBE0-D3(BJ)": [-21.3, -19.9, -18.9, -18.1], "r²SCAN-D4": [-20.0, -18.9, -18.0, -17.4], "CCSD(T)": [-21.9, -20.4, -19.3, -18.5], "range": [2.6, 2.0, 1.7, 1.5]}, "ωB97M-V_log10_chance_per_collision": [-13.1, -11.5, -10.4, -9.6], "ωB97M-V_limited_at_300_°C_by": "a saddle", "ωB97M-V_tunnelling_factor_at_the_highest_saddle": [4.1, 2.3, 1.7, 1.5]}, "run_times": ["search over shapes, conformers and spins, with the learned potential OrbMol-v2, 4 runs (6 to 15 atoms): 12 to 30 s each on 4 vCPUs (AMD EPYC, Intel Xeon).", "ωB97X-D3(BJ) relaxations and vibrations, and single points in four functionals, in PySCF, 2 runs (13 to 15 atoms): 303 to 314 s each on 8 vCPUs (AMD EPYC).", "ωB97X-D3(BJ) relaxations and vibrations, and single points in four functionals, in PySCF, 2 runs (6 to 8 atoms): 31 to 34 s each on 4 vCPUs (AMD EPYC).", "search for a reaction's path, with the learned potential OrbMol-v2, 2 runs (21 atoms): 298 to 423 s each on 16 vCPUs (Intel Xeon).", "ωB97X-D3(BJ) saddle search and vibrations, and single points in four functionals, in PySCF (21 atoms): 1,079 s on 8 vCPUs (AMD EPYC).", "ωB97X-D3(BJ) relaxation of a complex, its vibrations, and single points in four functionals, in PySCF (21 atoms): 1,292 s on 8 vCPUs (AMD EPYC).", "CCSD(T) in a triple-zeta basis, and MP2 in that and a quadruple-zeta one, in PySCF (21 atoms): 5,402 s on 32 vCPUs (AMD EPYC).", "CCSD(T) in a triple-zeta basis, and MP2 in that and a quadruple-zeta one, in PySCF, 2 runs (13 to 15 atoms): 851 to 1,568 s each on 16 vCPUs (AMD EPYC).", "CCSD(T) in a triple-zeta basis, and MP2 in that and a quadruple-zeta one, in PySCF, 2 runs (6 to 8 atoms): 21 to 32 s each on 4 vCPUs (AMD EPYC, Intel Xeon)."]}